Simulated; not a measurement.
{"property": "segregation of a dopant, solute or vacancy to a planar fault", "host": "Al3Sc", "host_structure": "L1₂", "fault": "antiphase boundary on (1 1 1), with a shift of 1/2[1 -1 0]", "guest": "Cr on a site of Al", "series": ["Guests on sites of Al at the antiphase boundary on (1 1 1), with a shift of 1/2[1 -1 0] in L1₂ Al3Sc"], "definition": "A segregation energy is that of the cell with the guest at a site, less that with it at the reference, 10.6 Å from the fault's middle. A negative one means that the fault binds the guest.", "method": "r²SCAN, with plane waves and PAW, in a fixed periodic cell of 120 sites, in which the faults lie 24 Å apart and the guest 10.0 Å from its images. The learned potential PET-MAD, which knows no charge, relaxed 15 starts, with the guest or its neighbours pushed off each site. r²SCAN relaxed every atom, from each ideal site, keeping each start's symmetry. The plane waves faded out smoothly about a cutoff of 480 eV, with Gaussian smearing of 0.2 eV, and energies are taken to zero width. It was relaxed on 3×3×1 k-points, and its energy is on 7×7×2. The DFT code's search for lower electronic states ran on each final structure, on the coarser mesh, and included magnetic ones. PBEsol and RPBE repeated the main sites as single points on r²SCAN's structures, at 390 and 390 eV. The structures were scaled by 0.996 for PBEsol and 1.013 for RPBE, which brings the pure host to that functional's own volume. There is no spin–orbit coupling, and no vibration or temperature. Neighbours are listed out to 3.53 Å, or to 1.22 times the nearest one's distance if that is more.", "known_errors": "These segregation energies haven't been checked against measurements. Wider or longer cells, or denser k-meshes, moved the energies of ten substitutional solutes in nonmagnetic elemental metals by 0.005 eV (5%) on average, and at most by 0.02. Larger cells weren't tried in compounds. A search with three times the starts and no symmetry changed one of 13 cases drawn at random, none of them an interstitial, by over 0.01 eV. That was Ni in TiN, by 0.06, which can leave its site in several directions. A metal's expansion is an estimate, corrected by the finer mesh's stress and a guessed stiffness, and can differ by 0.05 Å from its relaxed structure's.", "doubts": ["Some of these results are doubtful; see the notes after them."], "segregation_energy_on_the_site_nearest_the_fault's_middle_eV": {"r2SCAN": 0.072, "PBEsol": 0.038, "RPBE": 0.07}, "agreement": "The methods agree on the sign. They span 0.034, or 57% of their mean size.", "lowest_site_near_the_fault": {"height_ang": -1.1, "segregation_energy_eV": {"r2SCAN": -0.412, "PBEsol": -0.507, "RPBE": -0.392}}, "sites": [{"height_ang": -1.05, "segregation_energy_eV": {"r2SCAN": 0.072, "PBEsol": 0.038, "RPBE": 0.07}, "r2SCAN": {"without_the_guest": {"neighbours_ang": "1 Al at 2.796, 2 Al at 2.881, 1 Sc at 2.891, 2 Al at 2.899, 1 Sc at 2.902, 1 Al at 2.921, 1 Al at 2.966, 1 Sc at 2.985, 1 Al at 2.991, 1 Sc at 3.035", "bader_charge_e": -0.46}, "neighbours_ang": "1 Al at 2.788, 1 Al at 2.840, 2 Al at 2.848, 1 Al at 2.867, 1 Al at 2.888, 1 Al at 2.901, 1 Sc at 2.908, 1 Al at 2.916, 1 Sc at 2.932, 1 Sc at 2.976, 1 Sc at 3.052", "move_off_the_site_ang": 0.03, "bader_charge_e": -0.2, "moment_muB": 3.5, "segregation_on_the_coarser_mesh_eV": 0.057}}, {"height_ang": -1.1, "segregation_energy_eV": {"r2SCAN": -0.412, "PBEsol": -0.507, "RPBE": -0.392}, "r2SCAN": {"without_the_guest": {"neighbours_ang": "1 Al at 2.868, 2 Al at 2.882, 2 Sc at 2.894, 2 Al at 2.898, 2 Al at 2.921, 1 Sc at 2.928, 2 Al at 2.945", "bader_charge_e": -0.26}, "neighbours_ang": "1 Al at 2.700, 2 Al at 2.724, 2 Al at 2.855, 2 Al at 2.871, 2 Sc at 2.965, 2 Al at 3.089, 1 Sc at 3.129", "move_off_the_site_ang": 0.26, "bader_charge_e": -0.11, "moment_muB": 3.34, "segregation_on_the_coarser_mesh_eV": -0.457}}, {"height_ang": -3.53, "segregation_energy_eV": {"r2SCAN": 0.136}, "r2SCAN": {"without_the_guest": {"neighbours_ang": "1 Sc at 2.831, 1 Al at 2.871, 1 Al at 2.881, 2 Sc at 2.888, 1 Sc at 2.891, 2 Al at 2.897, 2 Al at 2.907, 1 Al at 2.945, 1 Al at 2.966", "bader_charge_e": -0.44}, "neighbours_ang": "1 Al at 2.827, 1 Al at 2.837, 1 Sc at 2.846, 4 Al at 2.864, 1 Al at 2.873, 1 Al at 2.908, 2 Sc at 2.936, 1 Sc at 2.951", "move_off_the_site_ang": 0.02, "bader_charge_e": -0.18, "moment_muB": 3.55, "segregation_on_the_coarser_mesh_eV": 0.135}}, {"height_ang": -10.62, "segregation_energy_eV": {"r2SCAN": -0.003}, "r2SCAN": {"without_the_guest": {"neighbours_ang": "1 Sc at 2.883, 6 Al at 2.891, 3 Sc at 2.890, 2 Al at 2.895", "bader_charge_e": -0.42}, "neighbours_ang": "6 Al at 2.844, 2 Al at 2.851, 1 Sc at 2.931, 3 Sc at 2.940", "move_off_the_site_ang": 0.0, "bader_charge_e": -0.16, "moment_muB": 3.57, "segregation_on_the_coarser_mesh_eV": -0.008}}, {"height_ang": -10.63, "role": "the reference", "stands_at_eV": 0.0, "r2SCAN": {"without_the_guest": {"neighbours_ang": "1 Sc at 2.883, 5 Al at 2.890, 3 Sc at 2.890, 3 Al at 2.896", "bader_charge_e": -0.42}, "neighbours_ang": "4 Al at 2.842, 3 Al at 2.848, 1 Al at 2.853, 1 Sc at 2.930, 3 Sc at 2.940", "move_off_the_site_ang": 0.0, "bader_charge_e": -0.16, "moment_muB": 3.57}}], "relaxation_volume_at_the_reference_from_the_cell's_pressure_r2SCAN_ang3": 2.1, "clean_fault_r2SCAN": {"energy_mJ_per_m2": 603, "expansion_along_the_normal_ang": 0.19, "volume_for_each_site_ang3": 17.22}, "perfect_crystal_r2SCAN": {"space_group": "Pm-3m (221)", "unstrained_cell_to_which_the_indices_refer": {"a_ang": 4.087, "b_ang": 4.087, "c_ang": 4.087, "alpha": 90.0, "beta": 90.0, "gamma": 90.0}, "bulk_modulus_at_fixed_shape_and_sites_GPa": 94}, "structures_r2SCAN": {"about": "The atoms are those nearest the guest, in Å from it, with z along the fault's normal.", "cell_ang": [[8.669, -5.005, 0.0], [0.0, 10.01, 0.0], [-1.324, -0.765, 23.814]], "at_a_height_of_-1.05_ang": ["Cr 0.000 0.000 0.000", "Al -1.349 -0.805 2.304", "Al 2.840 -0.024 -0.039", "Al -1.418 2.469 0.025", "Al -2.848 -0.020 -0.013", "Al 1.490 -0.806 2.314", "Al 1.443 -2.502 0.018", "Al 1.414 0.780 -2.410", "Sc 1.462 2.508 -0.162", "Al 0.019 -1.664 -2.395", "Sc -1.447 -2.546 -0.149", "Sc -1.471 0.817 -2.455", "Sc 0.071 1.709 2.527", "Al -2.819 1.712 2.336", "Al 0.080 -3.318 2.336", "Al -0.017 3.314 -2.447", "Al 2.962 1.698 2.333", "Al 2.872 -1.698 -2.451", "Al -2.906 -1.698 -2.436", "Al -4.239 -0.807 2.375", "Al 0.002 4.984 -0.025", "Sc 4.336 -2.516 -0.174", "Al -1.373 4.205 2.365", "Sc 4.324 0.802 -2.438", "Al 2.891 3.305 -2.451", "Al -2.884 3.322 -2.443", "Sc -2.814 -3.314 2.538", "Al -1.358 0.859 4.802", "Sc 1.442 -4.206 -2.440", "Sc 0.100 -1.638 4.802"], "at_the_reference": ["Cr 0.000 0.000 0.000", "Al 1.421 -2.461 0.000", "Al 2.841 -0.001 0.000", "Al -1.424 2.460 -0.001", "Al -2.844 0.000 0.000", "Al 1.422 0.819 -2.327", "Al 0.000 -1.644 -2.326", "Al -0.002 1.643 2.327", "Al -1.428 -0.823 2.329", "Sc 1.464 -0.848 2.392", "Sc 1.468 2.545 -0.003", "Sc -1.471 -2.546 -0.002", "Sc -1.469 0.846 -2.405", "Al 2.879 1.669 2.367", "Al -0.001 3.333 -2.363", "Al -0.008 -3.333 2.366", "Al -2.888 -1.669 -2.364", "Al 2.890 -1.670 -2.367", "Al -2.898 1.671 2.370", "Sc -1.451 4.171 2.352", "Sc 1.446 -0.835 -4.718", "Al -0.002 5.004 -0.001", "Al 4.333 2.503 -0.001", "Sc 4.334 -2.503 -0.003", "Al -2.888 -3.331 2.372", "Sc -4.341 -0.834 2.352", "Al 2.887 3.332 -2.373", "Sc 4.336 0.832 -2.364", "Al 2.891 -3.337 2.363", "Al -2.892 3.337 -2.364"]}, "notes_on_the_results": {"doubts": ["In PBEsol the largest moments at the main sites are 3.01, 2.87 and 2.42 μB, unlike r²SCAN's, so its energies are of another magnetic state."]}, "run_times": ["r²SCAN relaxation of the perfect crystal, in the DFT code (4 atoms): 14 s on 8 vCPUs (AMD EPYC).", "a search of a boundary's structures on the learned potential PET-MAD (40 atoms): 36 s on 16 vCPUs (Intel Xeon).", "r²SCAN relaxation of a fault, with single points of it and of the perfect crystal, in the DFT code (40 atoms): 307 s on 16 vCPUs (AMD EPYC).", "a search of a guest's sites and forms on the learned potential PET-MAD (120 atoms): 66 s on 16 vCPUs (AMD EPYC).", "r²SCAN runs of the wide cell without a guest, in the DFT code, 2 runs (120 atoms): 313 to 396 s each on 16 vCPUs (Intel Xeon).", "r²SCAN relaxation and single point of a guest at one site, in the DFT code, 2 runs (120 atoms): 922 to 1,154 s each on 16 vCPUs (Intel Xeon, Intel Xeon 6975P-C).", "r²SCAN relaxation and single point of a guest at one site, in the DFT code, 3 runs (120 atoms): 847 to 1,054 s each on 32 vCPUs (AMD EPYC 9755).", "PBEsol search for the perfect crystal's volume, in the DFT code (4 atoms): 5 s on 8 vCPUs (AMD EPYC).", "PBEsol single points on r²SCAN's structures, in the DFT code, 3 runs (120 atoms): 572 to 737 s each on 16 vCPUs (AMD EPYC 9755, Intel Xeon 6975P-C).", "RPBE search for the perfect crystal's volume, in the DFT code (4 atoms): 6 s on 8 vCPUs (AMD EPYC).", "RPBE single points on r²SCAN's structures, in the DFT code, 3 runs (120 atoms): 539 to 715 s each on 16 vCPUs (Intel Xeon 6975P-C)."]}